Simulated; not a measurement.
{"material": "P-6m2 WN(10-10) on F-43m CdS(110)", "family": "metals on semiconductors and insulators", "design": {"substrate": "CdS F-43m", "film": "WN", "fit": 1}, "method": "One abrupt interface between two stoichiometric slabs in vacuum, at 0 K, with the film strained to the substrate. Indices are on the axes of each space group's standard setting. Each crystal was relaxed beforehand in r²SCAN+rVV10 in VASP. The learned potential PET-MAD ranked its faces and endings, and with D3 chose the arrangement, and but for magnetic metals and some other magnets set the film's thinning and inner displacements and each slab's far face, which DFT holds as they are. r²SCAN+rVV10 in our DFT code (PAW, 480 eV, dipole correction) relaxed up to 6 Å on each side of the interface, and the same atoms of each slab alone, for up to three pairs of endings. The values are those of the pair with the highest work of separation less the cost of its two cuts, which is the potential's less what the bare slabs gain in DFT. Band edges are those of the unstrained bulk crystals in HSE06, plus any spin–orbit shift from r²SCAN in VASP, lined up by the atoms' potentials in each slab's middle, and followed to the interface along any field there.", "check_against_measurements": {"summary": "The barriers were compared with published measurements on 249 pairs, whatever face was measured and with a pair's two barriers related by its measured gap, and were 0.45 eV off for electrons and 0.53 for holes (root mean square), with the largest misses on wide gaps. Their differences between two substrates under one metal beat predicting none, though for electrons only narrowly without the gaps of over 5 eV, but those between two metals on one substrate didn't: they were 0.44 eV off against 0.38, though 70% of those measured at 0.2 eV or more had the right sign. The works were compared with those of 62 pairs, mostly from liquid drops on ceramics or glass and then raised by 28% (the median by which the solid metals' calculated surface energies exceed their liquids' measured surface tensions), and were 0.76 J/m² too high on average, most of all on nitrides, SiC and diamond, and their differences were worse than predicting none (1.04 against 0.54 J/m²). The dipole is unchecked. Where two metals' barriers were calculated to differ by 0.65 eV or more, the measured difference was typically a third of that, so a ranking of metals is the calculation's, and may not hold in real contacts. The 25 electron barriers that were calculated at 0.6 eV or less, with 1.5 eV or more for holes, were 0.5 eV too low on average. About a fifth of the library was added after this comparison: most of its magnets, ordered alloys and semimetals, every crystal of over 24 atoms, and those with Pr, Nd or a noble gas. Eleven electron barriers with those metals, seven of them Cr's, were then 0.77 eV off, or 0.43 without Cr on BN, which was 2.2 eV too low. Three more were stopped unfinished.", "properties": {"electron barrier": {"bar": "missed, with an error in a change of substrate of 0.63 eV, against a bar of 0.40 and 1.31 for predicting no change", "least_change_taken_as_resolved": "0.65 eV"}, "hole barrier": {"bar": "missed, with an error in a change of substrate of 0.80 eV, against a bar of 0.40 and 1.71 for predicting no change", "least_change_taken_as_resolved": "0.8 eV"}}, "failed": {"a barrier's change between two metals on one substrate": "an error of 0.44 eV, against a bar of 0.40 and 0.38 for predicting no change", "work of separation": "an error in a change of 1.04 J/m², against a bar of 0.45 and 0.54 for predicting no change"}}, "known_limit": "Against measurements of liquid metals on crystals with a gap, this method's works of separation did worse than predicting no change. They are those of ideal, clean faces, and can be many times the measured ones, above all on diamond, SiC and nitrides. Our DFT code often warns that a k-mesh, which is shifted off Γ, lacks the crystal's symmetry. For 107 bulk crystals with that warning, the HSE06 gaps were within 0.1 eV of VASP's. Its effect on the slabs is untested.", "warnings": ["Nothing tests how far the two crystals would react in time, or whether this interface could be grown. Other faces, endings or oxygen contents can give very different values."], "substrate": {"formula": "CdS", "space_group": "F-43m", "lattice_lengths_A": [5.862, 5.862, 5.862], "face": "(110)", "cells_in_the_ending": 1, "outer_planes_before_relaxing": "CdS, CdS at 2.1 Å", "on_the_relaxed_bare_face": "each element's outermost atom lies at a depth of 0.0 Å for S and 0.7 Å for Cd", "hse06_gap_eV": 2.11, "r2scan_rvv10_gap_without_spin_orbit_coupling_eV": 1.5, "spin_orbit_coupling_included": true, "bare_ionisation_energy_eV": 6.69, "bare_electron_affinity_eV": 4.58}, "film": {"formula": "WN", "space_group": "P-6m2", "lattice_lengths_A": [2.845, 2.845, 2.888], "face": "(10-10)", "cells_in_the_ending": 1, "outer_planes_before_relaxing": "N, W at 0.8 Å, N at 2.5 Å", "on_the_relaxed_bare_face": "each element's outermost atom lies at a depth of 0.0 Å for N and 0.7 Å for W", "note": "The lattice lengths are the unstrained crystal's, and the bare levels the strained film's.", "bare_work_function_eV": 5.19}, "fit": "6 cells of WN(10-10) on 2 of CdS(110), with [0001] along [001], in 48.6 Å² and 104 atoms; the film is strained by +1.5% and −2.9% in the plane and +0.6% along its normal", "values": {"electron_barrier_eV": 0.34, "hole_barrier_eV": 1.77, "work_of_separation_J_per_m2": 0.47, "shortest_distance_across_A": 2.41, "interface_dipole_eV": 0.26}, "standard_errors": {}, "definitions": {"electron_barrier_eV": "The substrate's conduction edge less the Fermi level.", "hole_barrier_eV": "The Fermi level less the substrate's valence edge.", "work_of_separation_J_per_m2": "The energy to part the interface into two relaxed slabs, with the film still strained.", "shortest_distance_across_A": "The shortest distance between an atom of the substrate and one of the film.", "interface_dipole_eV": "How far joining raises the film's levels against the substrate's, from where a common vacuum level puts them."}, "search": ["the learned potential PET-MAD, with D3's dispersion, relaxed 32 placings, and has a work of separation of 0.30 J/m² for this one", "CdS ends, before relaxing and in one cell of its face, in CdS, CdS at 2.1 Å", "WN ends, before relaxing and in one cell of its face, in N, W at 0.8 Å, N at 2.5 Å"], "other_endings": [], "bonding": "shortest distance across 2.41 Å (W–S, the film's atom first); contacts within 1.17 times their covalent radii and 0.7 Å of both atoms' shortest: W–S 2.1 per nm² at 2.41 Å, N–Cd 4.1 per nm² at 2.49–2.51 Å", "structure": {"cell_A": [[0.0, 5.862, 0.0], [-8.29, 0.0, 0.0], [0.0, 0.0, 48.0]], "symbols": "Cd S Cd S Cd S Cd S Cd S Cd S Cd S Cd S Cd S Cd S Cd S Cd S Cd S Cd S Cd S Cd S Cd S Cd S Cd S Cd S Cd S Cd S W N W N W N W N W N W N W N W N W N W N W N W N W N W N W N W N W N W N W N W N W N W N W N W N W N W N W N W N W N W N", "substrate_atoms": 44, "positions_from_the_learned_potential_A": [[-4.14, 0.44, 7.84], [-2.06, 1.59, 7.19], [-2.07, 2.96, 9.29], [-4.14, 4.42, 9.46], [-4.14, 0.05, 11.52], [-2.07, 1.51, 11.43], [-2.07, 2.93, 13.53], [-4.15, 4.4, 13.53], [-4.15, 0.0, 15.6], [-2.07, 1.47, 15.6], [-2.07, 2.93, 17.68], [-4.15, 4.4, 17.68], [-4.15, 0.0, 19.75], [-2.07, 1.47, 19.75], [-2.07, 2.93, 21.82], [-4.15, 4.4, 21.82], [-4.14, 0.0, 23.89], [-2.03, 1.42, 23.8], [-2.01, 2.94, 25.81], [-4.11, 4.36, 25.95], [-4.03, 0.12, 27.83], [-1.99, 1.5, 27.79], [-8.28, 0.44, 7.84], [-6.21, 1.59, 7.19], [-6.21, 2.96, 9.29], [-8.28, 4.42, 9.46], [-8.29, 0.05, 11.52], [-6.21, 1.51, 11.43], [-6.22, 2.93, 13.53], [0.0, 4.4, 13.53], [0.0, 0.0, 15.6], [-6.22, 1.47, 15.6], [-6.22, 2.93, 17.68], [0.0, 4.4, 17.68], [0.0, 0.0, 19.75], [-6.22, 1.47, 19.75], [-6.22, 2.93, 21.82], [0.0, 4.4, 21.82], [-8.23, 5.85, 23.89], [-6.19, 1.49, 23.96], [-6.17, 2.94, 26.04], [-8.21, 4.39, 25.98], [-8.23, 0.16, 27.86], [-6.12, 1.48, 28.12], [-0.53, 1.6, 40.81], [-1.92, 3.06, 40.08], [-1.92, 1.6, 38.43], [-3.3, 3.07, 37.57], [-0.54, 1.6, 35.94], [-1.92, 3.06, 35.11], [-1.92, 1.6, 33.46], [-3.3, 3.06, 32.7], [-0.52, 1.56, 31.04], [-1.9, 3.04, 30.37], [-0.53, 4.53, 40.81], [-1.92, 0.13, 40.08], [-1.92, 4.53, 38.43], [-3.3, 0.13, 37.57], [-0.54, 4.53, 35.94], [-1.92, 0.13, 35.11], [-1.92, 4.54, 33.48], [-3.3, 0.13, 32.67], [-0.54, 4.48, 31.04], [-1.91, 0.09, 30.38], [-3.3, 1.6, 40.81], [-4.68, 3.06, 40.08], [-4.68, 1.6, 38.43], [-6.06, 3.07, 37.57], [-3.3, 1.6, 35.94], [-4.68, 3.06, 35.11], [-4.69, 1.6, 33.43], [-6.06, 3.1, 32.67], [-3.31, 1.57, 31.03], [-4.65, 3.08, 30.31], [-3.3, 4.53, 40.81], [-4.68, 0.13, 40.08], [-4.68, 4.53, 38.43], [-6.06, 0.13, 37.57], [-3.3, 4.53, 35.94], [-4.68, 0.13, 35.11], [-4.69, 4.54, 33.47], [-6.06, 0.15, 32.6], [-3.28, 4.48, 31.04], [-4.62, 0.03, 30.25], [-6.06, 1.6, 40.81], [-7.44, 3.06, 40.08], [-7.45, 1.6, 38.43], [-0.54, 3.07, 37.57], [-6.06, 1.6, 35.94], [-7.44, 3.06, 35.11], [-7.44, 1.61, 33.43], [-0.53, 3.08, 32.7], [-6.07, 1.56, 30.7], [-7.47, 3.08, 30.3], [-6.06, 4.53, 40.81], [-7.44, 0.13, 40.08], [-7.45, 4.53, 38.43], [-0.54, 0.13, 37.57], [-6.06, 4.53, 35.94], [-7.44, 0.13, 35.11], [-7.43, 4.54, 33.47], [-0.53, 0.15, 32.69], [-6.06, 4.48, 31.02], [-7.5, 0.03, 30.25]], "relaxed_positions_A": [[-4.14, 0.44, 7.84], [-2.06, 1.59, 7.19], [-2.07, 2.96, 9.29], [-4.14, 4.42, 9.46], [-4.14, 0.05, 11.52], [-2.07, 1.51, 11.43], [-2.07, 2.93, 13.53], [-4.15, 4.4, 13.53], [-4.15, 0.0, 15.6], [-2.07, 1.47, 15.6], [-2.07, 2.93, 17.68], [-4.15, 4.4, 17.68], [-4.15, 0.0, 19.75], [-2.07, 1.47, 19.75], [-2.07, 2.93, 21.82], [-4.15, 4.4, 21.82], [-4.14, -0.0, 23.89], [-2.04, 1.4, 23.79], [-2.01, 2.88, 25.82], [-4.08, 4.35, 25.93], [-3.94, -0.02, 27.93], [-2.0, 1.5, 27.84], [-8.28, 0.44, 7.84], [-6.21, 1.59, 7.19], [-6.21, 2.96, 9.29], [-8.28, 4.42, 9.46], [-8.29, 0.05, 11.52], [-6.21, 1.51, 11.43], [-6.22, 2.93, 13.53], [0.0, 4.4, 13.53], [0.0, 0.0, 15.6], [-6.22, 1.47, 15.6], [-6.22, 2.93, 17.68], [0.0, 4.4, 17.68], [0.0, 0.0, 19.75], [-6.22, 1.47, 19.75], [-6.22, 2.93, 21.82], [0.0, 4.4, 21.82], [-8.24, 5.85, 23.89], [-6.19, 1.48, 23.92], [-6.16, 2.98, 25.97], [-8.25, 4.36, 25.95], [-8.31, 0.03, 27.94], [-6.11, 1.39, 27.97], [-0.54, 1.61, 40.93], [-1.93, 3.07, 40.21], [-1.93, 1.61, 38.55], [-3.31, 3.08, 37.7], [-0.54, 1.61, 36.07], [-1.93, 3.07, 35.23], [-1.93, 1.61, 33.53], [-3.31, 3.11, 32.8], [-0.46, 1.61, 31.15], [-1.92, 3.1, 30.44], [-0.54, 4.54, 40.93], [-1.93, 0.14, 40.21], [-1.93, 4.54, 38.55], [-3.31, 0.15, 37.7], [-0.54, 4.54, 36.07], [-1.93, 0.14, 35.23], [-1.93, 4.55, 33.61], [-3.32, 0.12, 32.78], [-0.55, 4.51, 31.1], [-1.93, 0.09, 30.45], [-3.31, 1.61, 40.93], [-4.69, 3.07, 40.21], [-4.69, 1.61, 38.55], [-6.07, 3.08, 37.7], [-3.31, 1.61, 36.07], [-4.69, 3.07, 35.23], [-4.67, 1.61, 33.57], [-6.07, 3.11, 32.84], [-3.39, 1.61, 31.14], [-4.67, 3.16, 30.34], [-3.31, 4.54, 40.93], [-4.69, 0.14, 40.21], [-4.69, 4.54, 38.55], [-6.07, 0.15, 37.7], [-3.31, 4.54, 36.07], [-4.69, 0.14, 35.23], [-4.7, 4.54, 33.6], [-6.07, 0.1, 32.83], [-3.3, 4.51, 31.1], [-4.65, 0.05, 30.31], [-6.07, 1.61, 40.93], [-7.45, 3.07, 40.21], [-7.46, 1.61, 38.55], [-0.55, 3.08, 37.7], [-6.07, 1.61, 36.07], [-7.45, 3.07, 35.23], [-7.47, 1.61, 33.57], [-0.54, 3.12, 32.8], [-6.08, 1.64, 30.37], [-7.47, 3.17, 30.35], [-6.07, 4.54, 40.93], [-7.45, 0.14, 40.21], [-7.46, 4.54, 38.55], [-0.55, 0.15, 37.7], [-6.07, 4.54, 36.07], [-7.45, 0.14, 35.23], [-7.44, 4.54, 33.61], [-0.54, 0.11, 32.79], [-6.07, 4.54, 31.19], [-7.5, 0.05, 30.32]], "largest_force_eV_per_A": 0.065}, "run_times": ["structure search with the learned potential PET-MAD and D3 (104 atoms): 121 s on 16 vCPUs (AMD EPYC).", "r²SCAN+rVV10 potentials and edges of a bulk crystal in our DFT code (2 atoms): 13 s on 16 vCPUs (Intel Xeon).", "HSE06 band edges of a bulk crystal in our DFT code (2 atoms): 7 s on 16 vCPUs (Intel Xeon).", "r²SCAN+rVV10 relaxation of a slab in our DFT code, 3 runs (44 to 104 atoms): 21 to 292 s each on 16 vCPUs (AMD EPYC).", "r²SCAN+rVV10 single point of a slab in our DFT code, 3 runs (44 to 104 atoms): 42 to 153 s each on 16 vCPUs (AMD EPYC)."]}